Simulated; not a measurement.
{"material": "amorphous Si₄₁Al₃₃Ta₂₆ oxynitride with 7% N", "family": "silicate, aluminate and oxynitride glasses", "design": {"Al": 33, "Mg": 0, "Sr": 0, "La": 0, "Y": 0, "Sc": 0, "Ta": 26, "Ti": 0, "nitrogen": 7}, "nominal_atomic_percent": {"Si": 14.14, "Al": 11.38, "Ta": 8.97, "O": 60.91, "N": 4.58}, "method": "One small cell of this glass, which a learned potential quenched from the melt. r²SCAN in the DFT code relaxed the atoms without spin, in a cell whose volume the potential had set, and HSE06 was run on the result. A gap lies between a cell's highest filled and lowest empty levels at Γ, so tail and defect states count. The formation energy is from the elements' crystals and O₂ and N₂ molecules, with no correction. The quench is many orders of magnitude faster than any real melt's, and the glass has no hydrogen or pores, so a deposited film may be denser or lighter. This composition may crystallise, unmix or lose nitrogen when it is really melted.", "check_against_measurements": "None of these values has been checked against measurements.", "atoms_in_the_cell": {"Al": 8, "N": 4, "O": 48, "Si": 11, "Ta": 8}, "shows_crystalline_order": false, "formation_energy_ev_per_atom": -2.796, "r2scan_gap_ev": 3.476, "hse06_gap_ev": 4.453, "relaxation": {"converged": true, "steps": 6, "energy_change_ev": -0.192, "largest_force_left_ev_per_angstrom": 0.036}, "structure_from_the_learned_potential": {"cubic_cell_side_angstrom": 10.468, "positions_angstrom": {"Al": [[0.791, 1.283, 0.425], [9.214, 3.762, 0.138], [4.121, 7.923, 2.946], [1.104, 2.513, 8.506], [0.436, 4.142, 5.703], [7.967, 10.402, 8.397], [4.181, 8.119, 7.236], [6.435, 2.389, 10.156]], "N": [[9.382, 4.406, 4.647], [5.373, 3.906, 7.247], [4.239, 2.226, 3.343], [4.225, 5.674, 9.896]], "O": [[6.385, 1.523, 1.271], [7.794, 2.649, 6.635], [8.936, 3.506, 1.887], [6.8, 0.798, 9.386], [7.841, 9.837, 2.252], [3.656, 4.739, 1.962], [10.002, 1.559, 5.532], [3.37, 6.717, 6.616], [10.167, 7.804, 0.88], [3.684, 4.825, 4.803], [9.215, 7.338, 5.623], [4.792, 2.815, 9.856], [8.122, 1.64, 3.694], [1.615, 1.247, 7.018], [2.998, 7.207, 4.016], [4.764, 9.274, 6.118], [5.693, 7.18, 3.153], [6.493, 4.691, 2.644], [5.549, 1.37, 6.236], [6.324, 3.488, 4.72], [1.562, 0.897, 9.339], [1.999, 1.383, 1.639], [5.458, 9.122, 0.462], [8.284, 9.356, 9.925], [7.74, 3.393, 9.825], [9.362, 0.938, 8.01], [1.836, 0.462, 4.464], [10.341, 3.323, 7.302], [9.093, 9.844, 4.588], [2.406, 3.639, 8.339], [1.583, 3.018, 5.064], [0.161, 2.753, 10.103], [9.691, 5.405, 10.454], [1.73, 6.007, 0.354], [0.477, 9.317, 6.406], [0.21, 8.984, 9.11], [8.269, 6.519, 3.019], [0.35, 5.799, 2.445], [6.765, 6.653, 0.793], [1.215, 5.692, 5.353], [7.215, 9.889, 6.968], [10.167, 0.007, 0.807], [0.378, 8.025, 3.977], [6.498, 10.197, 4.438], [3.82, 7.295, 1.257], [3.942, 9.637, 2.735], [2.931, 9.02, 8.129], [5.432, 7.754, 8.453]], "Si": [[3.234, 5.799, 0.817], [6.805, 6.319, 2.409], [1.18, 1.53, 5.452], [2.818, 6.177, 5.218], [7.907, 0.024, 3.752], [6.202, 2.864, 6.269], [9.855, 9.117, 0.033], [5.988, 10.275, 5.986], [0.21, 6.246, 0.89], [10.026, 8.705, 5.21], [9.263, 2.104, 6.878]], "Ta": [[3.067, 0.779, 3.023], [4.673, 4.0, 3.455], [5.315, 7.294, 10.221], [4.19, 4.08, 8.653], [9.881, 6.305, 4.032], [8.096, 3.501, 3.515], [1.381, 9.927, 7.976], [6.856, 10.293, 0.708]]}}, "structure_relaxed_by_dft": {"cubic_cell_side_angstrom": 10.468, "positions_angstrom": {"Al": [[0.793, 1.277, 0.397], [9.211, 3.778, 0.147], [4.143, 7.932, 2.945], [1.107, 2.515, 8.507], [0.42, 4.149, 5.714], [7.981, 10.395, 8.406], [4.18, 8.109, 7.225], [6.419, 2.379, 10.148]], "N": [[9.368, 4.406, 4.663], [5.381, 3.886, 7.291], [4.172, 2.25, 3.373], [4.234, 5.692, 9.894]], "O": [[6.324, 1.474, 1.252], [7.783, 2.615, 6.639], [8.95, 3.535, 1.911], [6.839, 0.794, 9.406], [7.826, 9.826, 2.261], [3.679, 4.8, 1.992], [9.993, 1.554, 5.55], [3.371, 6.698, 6.619], [10.174, 7.818, 0.885], [3.667, 4.809, 4.82], [9.199, 7.379, 5.574], [4.761, 2.814, 9.893], [8.116, 1.651, 3.664], [1.624, 1.234, 6.999], [3.025, 7.197, 4.012], [4.784, 9.249, 6.097], [5.702, 7.157, 3.128], [6.497, 4.661, 2.612], [5.547, 1.351, 6.246], [6.288, 3.5, 4.73], [1.563, 0.896, 9.319], [2.03, 1.322, 1.598], [5.434, 9.15, 0.47], [8.287, 9.324, 9.909], [7.726, 3.395, 9.883], [9.373, 0.939, 8.03], [1.803, 0.496, 4.428], [10.329, 3.319, 7.321], [9.137, 9.865, 4.549], [2.42, 3.618, 8.307], [1.574, 3.035, 5.087], [0.162, 2.765, 10.119], [9.684, 5.423, 0.002], [1.73, 6.014, 0.364], [0.509, 9.286, 6.378], [0.242, 8.978, 9.116], [8.269, 6.466, 3.022], [0.33, 5.821, 2.454], [6.789, 6.624, 0.757], [1.188, 5.716, 5.345], [7.229, 9.876, 6.983], [10.139, 0.029, 0.777], [0.4, 8.026, 3.941], [6.526, 10.192, 4.455], [3.826, 7.338, 1.229], [3.956, 9.664, 2.814], [2.928, 9.027, 8.101], [5.433, 7.746, 8.458]], "Si": [[3.245, 5.826, 0.817], [6.808, 6.296, 2.377], [1.16, 1.55, 5.46], [2.806, 6.173, 5.212], [7.924, 0.034, 3.749], [6.188, 2.85, 6.281], [9.86, 9.118, 0.02], [6.01, 10.262, 5.997], [0.208, 6.259, 0.9], [10.056, 8.71, 5.168], [9.258, 2.095, 6.894]], "Ta": [[3.045, 0.787, 3.026], [4.662, 4.01, 3.481], [5.318, 7.303, 10.226], [4.189, 4.068, 8.676], [9.884, 6.315, 4.05], [8.094, 3.521, 3.518], [1.374, 9.93, 7.955], [6.863, 10.279, 0.705]]}}, "run_times": ["a learned potential's quench at 7 K/ps in LAMMPS, 4 melts to a run, 4 runs (400 to 403 atoms): 3,583 to 3,800 s each on 4 vCPUs (AMD EPYC, Intel Xeon).", "a learned potential's quench of 6 small cells in LAMMPS (78 atoms): 289 s on 4 vCPUs (AMD EPYC).", "r²SCAN relaxation, 6 runs (78 to 81 atoms): 31 to 60 s each on 16 vCPUs (AMD EPYC, Intel Xeon).", "r²SCAN single point, 6 runs (78 to 81 atoms): 6 to 8 s each on 16 vCPUs (AMD EPYC).", "HSE06 single point, 6 runs (78 to 81 atoms): 12 to 31 s each on 16 vCPUs (AMD EPYC, Intel Xeon)."]}